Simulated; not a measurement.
{"formula": "MgMoPoO6", "space_group": "P2_12_12", "property": "effective masses", "method": {"name": "r²SCAN+rVV10 without spin–orbit coupling or phonons, as the bare bands' conductivity masses, averaged over each edge's carriers at 300 K", "program": "The DFT code and BoltzTraP2 26.3.1"}, "notes": ["The layers lie in the ab plane.", "A carrier's mass is the harmonic mean over directions.", "The distance to the next band is the least at one k-point, among the states within 0.1 eV of the edge.", "Spin–orbit coupling on its heavy atoms can change the masses markedly.", "Coordinates of k are in the reciprocal axes of the conventional cell.", "The remaining notes are on the crystal's structure and ground state.", "Nearly all the compounds of Po from which the hull is built are copies of like elements' compounds, so a missing competing phase is likelier than usual.", "In a wide-gap oxide of Ti, V, Nb, Ta, Mo or W, the gap in r²SCAN+rVV10 is typically 0 to 15% below the measured edge of absorption, by our tests."], "caution": "Some of these results are doubtful; see the notes after them.", "values": {"electron_mass_mₑ": 1.6, "electron_masses_by_direction_mₑ": {"along a": 0.97, "along b": 1.3, "along c": 12}, "electron_mass_within_layers_mₑ": 1.1, "electron_density_of_states_mass_mₑ": 3.2, "effective_density_of_conduction_states_at_300_K_per_cm3": 1.4e+20, "conduction_bottom_at": "near k = (0.49, 0, 0.5)", "distance_to_the_next_conduction_band_eV": 0.0, "hole_mass_mₑ": 3.1, "hole_masses_by_direction_mₑ": {"along c": 1.6, "along b": 4.3, "along a": 8.0}, "hole_mass_within_layers_mₑ": 5.6, "hole_density_of_states_mass_mₑ": 5.1, "effective_density_of_valence_states_at_300_K_per_cm3": 2.9e+20, "valence_top_at": "near k = (0.01, 0.19, 0.5)", "distance_to_the_next_valence_band_eV": 0.09}, "structure": {"cell": {"a": 5.075, "b": 5.342, "c": 8.668}, "sites": [["Mg", "2a", 0, 0, 0.0293], ["Mo", "2b", 0, 0.5, 0.6907], ["Po", "2b", 0, 0.5, 0.2623], ["O", "4c", 0.1459, 0.2865, 0.568], ["O", "4c", 0.2333, 0.6791, 0.1103], ["O", "4c", 0.2358, 0.1664, 0.2082]], "relaxed_in": "r²SCAN+rVV10", "starting_structure": "a guess, made by putting other elements into another crystal's structure, with its cell estimated from like compounds, by learned potentials and a fit to DFT's volumes"}, "ground_state": {"method": "r²SCAN+rVV10", "program": "dft", "energy_above_hull_meV_per_atom": 36, "magnetic_order": "none"}, "notes_on_the_results": {"on_the_method": {"known_error": "We have no test on bands as narrow as its holes', whose masses depend strongly on the functional, and whose real carriers often hop as small polarons, while in our tests the electrons' masses of 12 semiconductors were 8% off HSE06's."}}, "run_times": {"this_property": ["r²SCAN+rVV10 single point with band energies, 6 runs (18 atoms, 36 k-points): from 16 s (bands at 81 k-points) to 40 s (bands at 273 k-points) on 16 vCPUs, summing to 2.8 min.", "r²SCAN+rVV10 single point with band energies (18 atoms, 36 k-points, bands at 2 k-points): 14 s on 4 vCPUs (AMD EPYC).", "BoltzTraP2, band interpolation and Boltzmann transport (18 atoms, 6 bands, 611 irreducible k-points): 16 s on 4 vCPUs (Intel Xeon).", "Together these used 47 vCPU-minutes."]}}